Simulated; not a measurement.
{"film": "amorphous In–Zn oxide (In:Zn = 5:1)", "defect": "one added O", "series": "Added O atoms in amorphous In–Zn oxide (In:Zn = 5:1), from site to site", "method": "Plane-wave PAW DFT in our DFT code, at the one k-point (¼, ¼, ¼) and at the film's own fixed lattice. r²SCAN found the structures, with the middle of a smooth cutoff at 330 eV in the searches and then at 540 eV. HSE06, DD-PBE0 and HISS are single points at those structures, at 510 eV. DD-PBE0 has 1/ε∞ = 0.244 of exact exchange, by the film's calculated ε∞, and HISS is a double range-separated hybrid. An even number of electrons was relaxed without spin, and then tested for a lower magnetic state in r²SCAN, but in the hybrids only at a peroxide's saddles with a narrow gap. \"HSE06, relaxed\" is no single point, but has each structure converged again in HSE06. At each charge DFT relaxed starting structures about the site. Where a first round of those gave a form of the wanted sort, with an even number of electrons, a learned potential proposed more. The lowest form of that sort was taken, which needn't be the lowest in the cell. Where hops were searched, it then settled, step by step, into any lower minimum that it reaches with its charge kept, either over less than 0.2 eV or, if that minimum is no hop away, by a way no higher than its lowest hop. The film wasn't annealed about it. At −2 the added O is an oxide ion like the rest, and is taken to be the one that is left over when all O are matched to the perfect film's sites by the least movement. At 0 two O are bonded, as a peroxide. The first starts lay within about 3.5 Å of the chosen O, and were followed wherever they relaxed to. The charge −1, which has one hole within 4.2 Å of the added O, was searched from their forms. A single hole counts as trapped if two atoms have at least 0.45 of its spin in r²SCAN, by Hirshfeld's moments. r²SCAN tends to spread a hole, and to distort the film too little about it. It may find none where a hybrid would, and the hybrids' single points may bind one too weakly. That, or a missed form, would make the correlation energy U too low. So a hole was also relaxed in HSE06 directly, with the metals pushed back from one O near the defect, and the spin set there. It began from r²SCAN's lowest minimum, or from the form with no hole, and r²SCAN's starts may include its result. In \"HSE06, relaxed\", levels and comparisons between sites take the lower of the two forms, unless that hole went over 4.2 Å away. Where it's over 0.1 eV the lower, those comparisons leave out the other methods' values that involve this charge, as a film's means always do. They leave out those values in every method where HSE06's hole didn't stay at the defect, and r²SCAN's lies over 0.2 eV above one that spread or went elsewhere. A hop moves the defect by over 1.5 Å, or changes which anions are bonded to each other. It keeps its charge all the way, and in r²SCAN has a barrier back of at least 0.15 eV. Ways on which the charge leaves for a band weren't aimed at, and don't count. An oxide ion often moves by pushing on the next, so any O within 3 Å of it may make that move. But where the spare's own place moves no more than 1.5 Å, it's called a rearrangement, and isn't ranked among the ion's hops. A peroxide's paths were searched without spin, so a lower one on which its two holes part would be missed. A hop's barrier is r²SCAN's highest saddle over the start, with no zero-point energy or correction for images. Where it has several, those within 0.1 eV of that one were tested too, and some lower ones, as where its prefactor is large. So was every saddle at which a peroxide's bond is over 1.6 Å long, or shared with a third O, as the hybrids raise those. Its rate adds the waiting time over any of them that lengthens the wait by a quarter or more in some method. An untested one may still be the slowest. A rate is along that one way, and counts no time in any minimum but the start. A hop's end may fall further. A single hop may be undone, so these aren't the activation energies of diffusion. Climbing-image nudged elastic bands (NEBs) ran towards the likeliest neighbouring minima. A saddle was sought at each hump, and any that converged was relaxed down both sides, until saddles, or NEBs with no hump, joined the two ends, or a few rounds had run. The lowest hops found are given, with each sort of end in turn. Rates are from harmonic transition-state theory with quantum modes and no thermal expansion, times Skodje and Truhlar's tunnelling factor for a parabolic barrier. A prefactor is one saddle's rate divided by exp(−barrier/kT), so it includes the zero-point energy, which the barrier leaves out. Every method's rate has r²SCAN's prefactor, in which any other mode within 15 cm⁻¹ of zero counts as 15. The modes are the whole cell's, at the lower cutoff. Structures and charges are r²SCAN's. A way that was still unjoined after a few rounds of NEBs was dropped, unless those put it under every joined hop, in which case more were run. In, Ga and Zn count as bonded to O, F or N within 2.65, 2.35 and 2.5 Å, and to Cl within 0.35 more. Two anions are bonded within 2.1 Å, or 2.3 with Cl. A metal's count of O leaves out an added O₂. Its bond to O is broken or made if it passes that length by 0.15 Å on both sides.", "film's_making": "The film is modelled by 7 cubic, periodic and stoichiometric cells of 174 atoms, with no surface and no hydrogen of their own. A learned potential cooled each from a melt, at 30 K/ps from 1,900 to 700 K, at no pressure. Most compositions were cooled more slowly, but those like this one then tend to crystallise. 1 more of this film's cells was dropped for beginning to crystallise. r²SCAN relaxed the cells to zero pressure, though a cube keeps a shear stress of about 1 GPa, and aged them: it put a vacancy (neutral, and +2) or a proton at each O, or a hydride beside each metal atom, relaxed, undid that and relaxed again, and kept any form that was over 0.04 eV lower with no O–O or metal–metal bond. A wider search can still find lower ones. A sputtered or ALD film isn't made so, and its structure may differ.", "known_errors": "At 14 sites of seven such defects in two compositions, r²SCAN's search was repeated with about twice the starts and paths. Two, of F and Cl in an O's place, found lower starts and hadn't ended. Of the others' 14 lowest barriers, eight stayed within 0.05 eV, and six fell, by 3 to 23%, so a lower hop is often missed. Converged again in cells four times as large, in r²SCAN at the lower cutoff, 13 barriers moved by 0.06 eV (root mean square; 4% of their mean), and one of them by about 20%. Another, which moves 26 atoms, didn't converge there. At the same structures, 94 r²SCAN barriers, none of them O₂'s, differed in VASP by 0.05 eV (root mean square; 4% of their mean), and the oxide ion's by 9%. Against the RPA at the same structures, 131 barriers of F, Cl, N₂ and the oxide ion differed by 8% in r²SCAN, 4% in HSE06, 5% in DD-PBE0 and 14% in HISS (root mean squares, over their mean of 1.3 eV). But 31 of a peroxide were on average 5% under the RPA's in r²SCAN, and 28% over it in HSE06, 33% in DD-PBE0 and 55% in HISS. These defects' prefactors weren't tested, and nor was the harmonic approximation.", "lab_check": "We know of no measured barrier or rate that is surely this defect's, so these values are unchecked.", "cell": {"atoms": "In60 Zn12 O102", "side_Å": 13.24, "film's_density_g/cm³": 6.63}, "site": "cell 5, site 143, an O that was chosen at random, apart from its cell's others, though its defect then led to a lower form of the cell", "charges": [{"charge": "−2", "start": {"it_is": "an oxide ion", "its_anions": [{"atom": "O", "its_metals_(and_how_many_O_each_has)": "Zn at 1.91 Å (4 O), Zn at 1.92 Å (4 O), In at 2.04 Å (6 O)", "Bader_charge_e": -1.25}]}, "other_charges'_lowest_forms,_with_electrons_at_the_conduction_edge": {"0": {"away_Å": 6.8, "over_this_start,_with_that_move_but_no_barrier_eV": {"r²SCAN": 0.8, "HSE06": 1.14, "DD-PBE0": 1.7, "HISS": 2.34, "HSE06, relaxed": 1.22}}, "−1": {"away_Å": 0.4, "over_this_start,_with_that_move_but_no_barrier_eV": {"r²SCAN": -0.02, "HSE06": 0.29, "DD-PBE0": 0.57, "HISS": 0.88, "HSE06, relaxed": 0.32}}}, "search": "43 relaxations at neighbouring places, 39 NEBs and 31 saddles, some of which may be the same", "hops": [{"hop": "the spare oxide ion moves on", "the_spare's_place_moves,_whichever_O_takes_it,_by_Å": 6.31, "saddles_on_the_way": 6, "film's_change": {"furthest_move": "O by 1.66 Å", "move_over_0.5_Å": "20 O, 1 Zn and 6 In", "bonds_broken": "12 In–O and 3 Zn–O", "bonds_made": "11 In–O and 4 Zn–O"}, "saddle": {"its_unstable_mode_moves_most": "O", "moving_O's_metals": "In at 2.11 Å (6 O), In at 2.12 Å (6 O), In at 2.16 Å (5 O)", "atoms_within_3.5_Å_of_the_moving_O_xyz": "O 0.00 0.00 0.00; In -0.92 1.80 0.61; In -0.51 -1.28 1.61; In 0.50 0.44 -2.05; O 1.35 -0.20 2.26; O -0.76 2.02 -1.55; O -2.21 -1.82 0.32; O 2.52 -0.37 -1.41; In 2.75 -0.72 0.71; O 0.17 -1.50 -2.57; O -1.70 0.23 2.45; In -3.11 -0.35 -0.96; O -2.98 1.33 0.38; Zn 1.74 1.93 2.17; O -0.07 2.40 2.50; In -1.17 -2.83 -1.68", "imaginary_wavenumber_cm⁻¹": 36}, "end": {"it_is": "an oxide ion", "its_anions": [{"atom": "O", "its_metals_(and_how_many_O_each_has)": "In at 2.17 Å (6 O), In at 2.27 Å (6 O), In at 2.31 Å (6 O), In at 2.34 Å (6 O)", "Bader_charge_e": -1.31}]}, "end_over_the_start_eV": {"r²SCAN": 0.31, "HSE06": 0.36, "DD-PBE0": 0.36, "HISS": 0.62, "HSE06, relaxed": 0.34}, "barrier_eV": {"r²SCAN": 0.47, "HISS": 0.77}, "barrier's_range_across_methods": {"eV": 0.3, "percent_of_their_mean": 54}, "zero-point_change_eV": -0.04, "other_saddles_that_slow_it": [{"over_r²SCAN's_highest_eV": {"r²SCAN": -0.04, "HSE06": -0.03, "DD-PBE0": -0.02, "HISS": 0.0}, "imaginary_wavenumber_cm⁻¹": 47, "zero-point_change_eV": -0.04, "prefactor_THz": {"100 °C": 3.8, "250 °C": 3.2, "400 °C": 2.9}}, {"over_r²SCAN's_highest_eV": {"r²SCAN": -0.06, "HSE06": -0.05, "DD-PBE0": -0.04, "HISS": -0.04}, "imaginary_wavenumber_cm⁻¹": 73, "zero-point_change_eV": -0.04, "prefactor_THz": {"100 °C": 1.9, "250 °C": 1.5, "400 °C": 1.4}}, {"over_r²SCAN's_highest_eV": {"r²SCAN": -0.06, "HSE06": 0.06, "DD-PBE0": 0.06, "HISS": 0.08}, "imaginary_wavenumber_cm⁻¹": 81, "zero-point_change_eV": -0.06, "prefactor_THz": {"100 °C": 5.5, "250 °C": 4.1, "400 °C": 3.7}}], "rates": {"100 °C": {"prefactor_THz": 9.4, "log10_of_the_rate_per_second": {"HSE06": 4.9, "DD-PBE0": 4.9, "HISS": 1.1}, "range_in_decades": 3.9}, "250 °C": {"prefactor_THz": 8.0, "log10_of_the_rate_per_second": {"HSE06": 6.9, "DD-PBE0": 6.9, "HISS": 4.2}, "range_in_decades": 2.7}, "400 °C": {"prefactor_THz": 7.4, "log10_of_the_rate_per_second": {"HSE06": 8.0, "DD-PBE0": 8.0, "HISS": 5.9}, "range_in_decades": 2.1}}, "notes": ["At the saddle, a run in relaxed HSE06 failed.", "Its rates count the other saddles given too, while the barrier and the prefactor beside them are those of r²SCAN's highest alone. A height over it is from single points at both saddles, as the search left them, with spin tested only at a narrow gap.", "Much of the cell rearranges on the way, so its barrier and prefactor may depend strongly on the cell's size."]}, {"hop": "the spare oxide ion moves on", "the_spare's_place_moves,_whichever_O_takes_it,_by_Å": 4.38, "saddles_on_the_way": 4, "film's_change": {"furthest_move": "O by 2.16 Å", "move_over_0.5_Å": "10 O, 2 Zn and 4 In", "bonds_broken": "11 In–O and 3 Zn–O", "bonds_made": "7 In–O and 4 Zn–O"}, "saddle": {"its_unstable_mode_moves_most": "O", "moving_O's_metals": "In at 2.05 Å (5 O), In at 2.20 Å (7 O), In at 2.30 Å (7 O)", "atoms_within_3.5_Å_of_the_moving_O_xyz": "O 0.00 0.00 0.00; In 0.76 1.85 -0.43; In -0.79 -2.05 0.15; In 0.77 -0.36 2.14; Zn -1.71 0.82 1.66; O -1.44 -1.12 1.93; O 1.31 -2.11 0.99; O -0.91 2.51 0.83; O -0.86 -1.84 -1.99; O 1.80 1.71 1.41; In 0.29 -0.35 -2.83; O 2.31 -0.52 -2.02; O 0.70 1.69 -2.57; In 2.80 -1.75 -0.40; O -3.05 -1.48 -0.19; O -0.41 1.12 3.22", "imaginary_wavenumber_cm⁻¹": 57}, "end": {"it_is": "an oxide ion", "its_anions": [{"atom": "O", "its_metals_(and_how_many_O_each_has)": "Zn at 1.96 Å (4 O), In at 2.13 Å (7 O), In at 2.14 Å (6 O), In at 2.29 Å (6 O)", "Bader_charge_e": -1.27}]}, "end_over_the_start_eV": {"r²SCAN": 0.58, "HSE06": 0.73, "DD-PBE0": 0.72, "HISS": 1.05, "HSE06, relaxed": 0.73}, "barrier_eV": {"r²SCAN": 0.83, "HSE06": 0.95, "DD-PBE0": 0.95, "HISS": 1.22, "HSE06, relaxed": 0.95}, "barrier's_range_across_methods": {"eV": 0.39, "percent_of_their_mean": 40}, "zero-point_change_eV": -0.07, "rates": {"100 °C": {"prefactor_THz": 25.0, "log10_of_the_rate_per_second": {"HSE06": 0.6, "DD-PBE0": 0.6, "HISS": -3.1, "HSE06, relaxed": 0.6}, "range_in_decades": 3.7}, "250 °C": {"prefactor_THz": 18.0, "log10_of_the_rate_per_second": {"HSE06": 4.1, "DD-PBE0": 4.1, "HISS": 1.5, "HSE06, relaxed": 4.1}, "range_in_decades": 2.7}, "400 °C": {"prefactor_THz": 16.0, "log10_of_the_rate_per_second": {"HSE06": 6.1, "DD-PBE0": 6.1, "HISS": 4.1, "HSE06, relaxed": 6.1}, "range_in_decades": 2.1}}, "notes": ["Much of the cell rearranges on the way, so its barrier and prefactor may depend strongly on the cell's size."]}], "barriers_of_the_other_hops_that_were_found,_in_r²SCAN_at_the_lower_cutoff_eV": [0.89, 0.97, 1.3, 1.82, 1.86], "notes": ["While its hops were searched, it settled 0.08 eV under the first search's lowest form, in r²SCAN, and they start from there.", "In r²SCAN and HSE06, another charge's lowest form lies under the top of every hop that was found, so it may sooner change its charge. Doing so in place may take more.", "At the start, in r²SCAN, the highest filled level lies over the conduction edge or within 0.3 eV of it, so in a larger cell the band may take its electrons."]}, {"charge": "0", "start": {"it_is": "a peroxide ion", "bonds": ["O–O at 1.499 Å"], "its_anions": [{"atom": "O", "its_metals_(and_how_many_O_each_has)": "Zn at 2.05 Å (5 O), In at 2.30 Å (7 O), In at 2.37 Å (6 O)", "Bader_charge_e": -0.73}, {"atom": "O", "its_metals_(and_how_many_O_each_has)": "In at 2.12 Å (5 O), In at 2.23 Å (7 O), In at 2.39 Å (6 O)", "Bader_charge_e": -0.73}]}, "other_charges'_lowest_forms,_with_electrons_at_the_conduction_edge": {"−1": {"away_Å": 7.0, "over_this_start,_with_that_move_but_no_barrier_eV": {"r²SCAN": -0.82, "HSE06": -0.85, "DD-PBE0": -1.13, "HISS": -1.46, "HSE06, relaxed": -0.9}}, "−2": {"away_Å": 6.8, "over_this_start,_with_that_move_but_no_barrier_eV": {"r²SCAN": -0.8, "HSE06": -1.14, "DD-PBE0": -1.7, "HISS": -2.34, "HSE06, relaxed": -1.22}}}, "search": "36 relaxations at neighbouring places, 13 NEBs and 16 saddles, some of which may be the same", "hops": [{"hop": "the O–O bond passes to another pair of O", "saddles_on_the_way": 1, "film's_change": {"furthest_move": "O by 1.18 Å", "move_over_0.5_Å": "1 O", "bonds_broken": "1 Zn–O", "bonds_made": "1 In–O"}, "saddle": {"its_unstable_mode_moves_most": "O", "bonds": ["O–O at 1.877 Å", "O–O at 1.973 Å"], "its_anions": [{"atom": "O", "its_metals_(and_how_many_O_each_has)": "In at 2.07 Å (5 O), In at 2.11 Å (6 O), In at 2.18 Å (6 O)", "Bader_charge_e": -1.01}, {"atom": "O", "its_metals_(and_how_many_O_each_has)": "Zn at 2.01 Å (5 O), In at 2.27 Å (7 O), In at 2.29 Å (6 O), In at 2.36 Å (6 O)", "Bader_charge_e": -1.06}, {"atom": "O", "its_metals_(and_how_many_O_each_has)": "In at 2.14 Å (6 O), In at 2.21 Å (7 O), In at 2.21 Å (6 O)", "Bader_charge_e": -0.71}], "moving_O's_metals": "In at 2.14 Å (6 O), In at 2.21 Å (7 O), In at 2.21 Å (6 O)", "atoms_within_3.5_Å_of_the_moving_O_xyz": "O 0.00 0.00 0.00; O 1.40 -0.01 -1.25; O -1.59 -0.13 1.17; In 0.51 -0.05 2.08; In -1.74 1.17 -0.68; In 0.01 -1.57 -1.57; O -1.42 -0.12 -2.33; O 1.93 1.42 1.56; O 0.25 2.66 -1.05; O 1.26 -2.09 1.87; O -0.80 -2.95 -0.33; In 0.45 3.00 1.06; O -0.46 1.65 2.86; In 1.76 1.79 -2.22; O -1.69 2.81 0.81", "imaginary_wavenumber_cm⁻¹": 273}, "end": {"it_is": "a peroxide ion", "bonds": ["O–O at 1.494 Å"], "its_anions": [{"atom": "O", "its_metals_(and_how_many_O_each_has)": "In at 2.09 Å (5 O), In at 2.23 Å (6 O), In at 2.23 Å (6 O)", "Bader_charge_e": -0.76}, {"atom": "O", "its_metals_(and_how_many_O_each_has)": "In at 2.17 Å (6 O), In at 2.26 Å (6 O), In at 2.35 Å (7 O)", "Bader_charge_e": -0.69}]}, "end_over_the_start_eV": {"r²SCAN": 0.4, "HSE06": 0.45, "DD-PBE0": 0.45, "HISS": 0.51, "HSE06, relaxed": 0.44}, "barrier_eV": {"r²SCAN": 0.75, "HISS": 1.56, "HSE06, relaxed": 1.19}, "barrier's_range_across_methods": {"eV": 0.81, "percent_of_their_mean": 68}, "zero-point_change_eV": -0.05, "rates": {"100 °C": {"prefactor_THz": 30.0, "log10_of_the_rate_per_second": {"r²SCAN": 3.3, "HSE06": -2.7, "DD-PBE0": -2.8, "HISS": -7.6, "HSE06, relaxed": -2.7}, "range_in_decades": 10.9}, "250 °C": {"prefactor_THz": 25.0, "log10_of_the_rate_per_second": {"r²SCAN": 6.1, "HSE06": 1.8, "DD-PBE0": 1.8, "HISS": -1.7, "HSE06, relaxed": 1.9}, "range_in_decades": 7.8}, "400 °C": {"prefactor_THz": 23.0, "log10_of_the_rate_per_second": {"r²SCAN": 7.7, "HSE06": 4.4, "DD-PBE0": 4.3, "HISS": 1.7, "HSE06, relaxed": 4.4}, "range_in_decades": 6.1}}}], "barriers_of_the_other_hops_that_were_found,_in_r²SCAN_at_the_lower_cutoff_eV": [1.02, 1.02, 1.23, 1.43, 1.54, 1.69], "notes": ["In r²SCAN, HSE06, DD-PBE0, HISS and relaxed HSE06, another charge's lowest form lies under the top of every hop that was found, so it may sooner change its charge in a film that has free electrons. Doing so in place may take more."]}], "note_on_the_runs": "A run of rough relaxations has up to four, with the time of all and the steps of the longest.", "run_times": ["rough r²SCAN relaxations of a search, in our DFT code, 21 runs (175 atoms): 279 to 1,479 s each on 4 vCPUs (AMD EPYC, Intel Xeon).", "rough r²SCAN bands, with their saddles and descents, in our DFT code, 53 runs (175 atoms): 144 to 7,591 s each on 4 vCPUs (AMD EPYC, Intel Xeon).", "r²SCAN saddle search and single point, in our DFT code, 3 runs (175 atoms): 352 to 1,311 s each on 8 vCPUs (Intel Xeon).", "single points in HSE06, DD-PBE0, HISS, with the search for lower states, in our DFT code, 6 runs (175 atoms): 39 to 48 s each on one H100.", "r²SCAN relaxation and single point, in our DFT code, 3 runs (175 atoms): 259 to 536 s each on 8 vCPUs (Intel Xeon).", "HSE06 relaxation and single point, in our DFT code, 3 runs (175 atoms): 22 to 35 s each on one H100.", "the whole cell's rough r²SCAN force constants, by finite differences, in our DFT code, 8 runs (175 atoms): 199 to 261 s each on one H100.", "HSE06 saddle search and single point, in our DFT code, 2 runs (175 atoms): 30 to 34 s each on one H100.", "single points in r²SCAN, HSE06, DD-PBE0, HISS, with the search for lower states, in our DFT code, 4 runs (175 atoms): 44 to 69 s each on one H100."]}